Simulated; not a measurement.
{"solid": "Ru2B3", "about": "A crystal that was tested as a rival to conductors in their atomic layer deposition. It may be unstable, or no solid at these temperatures. It was relaxed from a database's structure, with no shaking. No other forms were searched, so this needn't be the lowest or the usual one.", "method": "Plane-wave PAW DFT, with no Hubbard U or spin–orbit coupling. rev-vdW-DF2 made the structures, and the other functionals are single points on those. Each energy had a search for lower electronic states, and is extrapolated to no smearing. optB88-vdW is close kin to rev-vdW-DF2, so their agreement shows little, and RPBE has no dispersion, which leaves layered and molecular crystals strained or unbound. Every functional's thermal terms come from rev-vdW-DF2's harmonic phonons (by phonopy), at a fixed volume, with no electronic, magnetic or configurational entropy. Melting, sublimation and other changes of phase are ignored.", "lab_check": "This sort of solid hasn't been checked against measurements here.", "formation_in_eV_an_atom": {"from": "solid Ru and α-boron", "static_energy": {"rev-vdW-DF2": -0.325, "r²SCAN+rVV10": -0.358, "optB88-vdW": -0.293, "RPBE": -0.332}, "agreement_on_that": "The methods agree on the sign, and range over 0.07 eV an atom, or 20% of their mean.", "enthalpy_at_298_K": {"rev-vdW-DF2": -0.334, "r²SCAN+rVV10": -0.368, "optB88-vdW": -0.302, "RPBE": -0.342}, "free_energy_at_200_°C": {"rev-vdW-DF2": -0.331, "r²SCAN+rVV10": -0.364, "optB88-vdW": -0.299, "RPBE": -0.338}, "free_energy_at_300_°C": {"rev-vdW-DF2": -0.33, "r²SCAN+rVV10": -0.364, "optB88-vdW": -0.299, "RPBE": -0.338}, "free_energy_at_400_°C": {"rev-vdW-DF2": -0.33, "r²SCAN+rVV10": -0.364, "optB88-vdW": -0.299, "RPBE": -0.338}}, "in_rev-vdW-DF2": {"space_group": "P6_3/mmc (194)", "volume_in_Å³_an_atom": 9.4, "shortest_distances_in_Å": {"B–B": 1.854, "B–Ru": 2.185, "Ru–Ru": 2.817}, "structure": {"cell": {"a_Å": 2.911, "b_Å": 2.911, "c_Å": 12.808, "alpha": 90.0, "beta": 90.0, "gamma": 120.0}, "fractional_positions": "B 0.6667 0.3333 0.2500; B 0.3333 0.6667 0.7500; B 0.3333 0.6667 0.5306; B 0.6667 0.3333 0.0306; B 0.3333 0.6667 0.9694; B 0.6667 0.3333 0.4694; Ru 0.3333 0.6667 0.3600; Ru 0.6667 0.3333 0.8600; Ru 0.6667 0.3333 0.6400; Ru 0.3333 0.6667 0.1400"}, "phonons": {"atoms_in_the_supercell": 90, "highest_in_cm⁻¹_with_no_LO–TO_splitting": 742, "zero_point_energy_in_eV_an_atom": 0.083, "entropy_at_298_K_in_J/K_a_mole_of_formula_units": 68.5}}, "run_times": ["rev-vdW-DF2 relaxation of a crystal (10 atoms): 8 s on 16 vCPUs (AMD EPYC).", "rev-vdW-DF2 single point, with a search for lower electronic states (10 atoms): 13 s on 16 vCPUs (AMD EPYC).", "r²SCAN+rVV10 single point, with a search for lower electronic states (10 atoms): 34 s on 16 vCPUs (AMD EPYC).", "optB88-vdW single point, with a search for lower electronic states (10 atoms): 14 s on 16 vCPUs (AMD EPYC).", "RPBE single point, with a search for lower electronic states (10 atoms): 13 s on 16 vCPUs (AMD EPYC).", "rev-vdW-DF2 forces for phonopy's finite displacements, in the DFT code (90 atoms): 109 s on 16 vCPUs (AMD EPYC)."]}